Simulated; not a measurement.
{"formula": "Hg2ZnO2(SeO4)", "space_group": "P-1", "property": "Bader charges", "method": {"name": "r²SCAN, with Bader's analysis of the density", "program": "our DFT code", "known_error": "In our tests on over 100 crystals, our DFT code's and VASP's mean charges of an element differed by 0.01 e in the median, and by about 0.3 e at most, in perchlorates, where our DFT code's match a calculation with all the electrons."}, "notes": ["Sites are numbered by element in the order of the structure's list, and are given only where an element's atoms differ by 0.05 e or more.", "A Bader charge is not an oxidation state: in a salt it's usually smaller, and in an alloy it also counts how the atoms share the space.", "Our own script averages the atoms' charges, and gives any maximum of the density on a bond between two like atoms of a non-metal or metalloid to those atoms.", "The values leave out spin–orbit coupling.", "The remaining notes are on the crystal's structure and ground state.", "The gap of an oxide of Zn, Cd, In or tetravalent Sn in r²SCAN is often half the real one."], "values": {"mean_charges_e": {"Hg": 1.04, "Zn": 1.45, "Se": 2.95, "O": -1.08}, "charges_of_unlike_sites_e": {"O1": -1.14, "O2": -0.98, "O3": -1.12, "O4": -1.09, "O5": -1.14, "O6": -1.01}, "mean_basin_volumes_Å3": {"Hg": 21.2, "Zn": 8.9, "Se": 8.2, "O": 13.8}}, "structure": {"cell": {"a": 6.689, "b": 7.011, "c": 7.358, "alpha": 74.56, "beta": 67.1, "gamma": 64.33}, "sites": [["Hg", "2i", 0.1549, 0.3617, 0.3018], ["Hg", "2i", 0.3438, 0.6338, 0.7], ["Zn", "2i", 0.339, 0.1298, 0.7013], ["Se", "2i", 0.2082, 0.8787, 0.1728], ["O", "2i", 0.0652, 0.0757, 0.6808], ["O", "2i", 0.1651, 0.4528, 0.7228], ["O", "2i", 0.2184, 0.0946, 0.0156], ["O", "2i", 0.3098, 0.6671, 0.0625], ["O", "2i", 0.36, 0.8351, 0.3214], ["O", "2i", 0.457, 0.1844, 0.3693]], "relaxed_in": "r²SCAN", "starting_structure": "a guess, made by putting other elements into another crystal's structure, and relaxing or resizing it with learned potentials"}, "ground_state": {"method": "r²SCAN", "program": "our DFT code", "energy_above_hull_meV_per_atom": 0, "magnetic_order": "none"}, "run_times": {"this_property": ["Our DFT code, r²SCAN single point with Bader charges (20 atoms, 150 k-points): 17 s on 16 vCPUs (AMD EPYC)."]}}